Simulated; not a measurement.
{"material": "Fm-3m CoSi₂(111) on C2/m Gd₃BiO₃(001)", "family": "metals on semiconductors and insulators", "design": {"substrate": "Gd3BiO3", "film": "CoSi2", "fit": 1}, "method": "One abrupt interface between two stoichiometric slabs in vacuum, at 0 K, with the film strained to the substrate. Indices are on the axes of each space group's standard setting. Each crystal was relaxed beforehand in r²SCAN+rVV10 in VASP. The learned potential PET-MAD ranked its faces and endings, and with D3 chose the arrangement, and but for magnetic metals and some other magnets set the film's thinning and inner displacements and each slab's far face, which DFT holds as they are. r²SCAN+rVV10 in our DFT code (PAW, 480 eV, dipole correction) relaxed up to 6 Å on each side of the interface, and the same atoms of each slab alone, for up to three pairs of endings. The values are those of the pair with the highest work of separation less the cost of its two cuts, which is the potential's less what the bare slabs gain in DFT. Band edges are those of the unstrained bulk crystals in HSE06, plus any spin–orbit shift from r²SCAN in VASP, lined up by the atoms' potentials in each slab's middle, and followed to the interface along any field there.", "check_against_measurements": {"summary": "The barriers were compared with published measurements on 249 pairs, whatever face was measured and with a pair's two barriers related by its measured gap, and were 0.45 eV off for electrons and 0.53 for holes (root mean square), with the largest misses on wide gaps. Their differences between two substrates under one metal beat predicting none, though for electrons only narrowly without the gaps of over 5 eV, but those between two metals on one substrate didn't: they were 0.44 eV off against 0.38, though 70% of those measured at 0.2 eV or more had the right sign. The works were compared with those of 62 pairs, mostly from liquid drops on ceramics or glass and then raised by 28% (the median by which the solid metals' calculated surface energies exceed their liquids' measured surface tensions), and were 0.76 J/m² too high on average, most of all on nitrides, SiC and diamond, and their differences were worse than predicting none (1.04 against 0.54 J/m²). The dipole is unchecked. Where two metals' barriers were calculated to differ by 0.65 eV or more, the measured difference was typically a third of that, so a ranking of metals is the calculation's, and may not hold in real contacts. The 25 electron barriers that were calculated at 0.6 eV or less, with 1.5 eV or more for holes, were 0.5 eV too low on average. About a fifth of the library was added after this comparison: most of its magnets, ordered alloys and semimetals, every crystal of over 24 atoms, and those with Pr, Nd or a noble gas. Eleven electron barriers with those metals, seven of them Cr's, were then 0.77 eV off, or 0.43 without Cr on BN, which was 2.2 eV too low. Three more were stopped unfinished.", "properties": {"electron barrier": {"bar": "missed, with an error in a change of substrate of 0.63 eV, against a bar of 0.40 and 1.31 for predicting no change", "least_change_taken_as_resolved": "0.65 eV"}, "hole barrier": {"bar": "missed, with an error in a change of substrate of 0.80 eV, against a bar of 0.40 and 1.71 for predicting no change", "least_change_taken_as_resolved": "0.8 eV"}}, "failed": {"a barrier's change between two metals on one substrate": "an error of 0.44 eV, against a bar of 0.40 and 0.38 for predicting no change", "work of separation": "an error in a change of 1.04 J/m², against a bar of 0.45 and 0.54 for predicting no change"}}, "known_limit": "Against measurements of liquid metals on crystals with a gap, this method's works of separation did worse than predicting no change. They are those of ideal, clean faces, and can be many times the measured ones, above all on diamond, SiC and nitrides. Where our DFT code holds a lanthanide's 4f shell in the core, it uses pslibrary's PAW files with an added f projector. That projector was set by agreement with VASP, so a repeat in VASP isn't wholly independent.", "warnings": ["Spin–orbit coupling may close or invert Gd₃BiO₃'s gap, which these edges don't allow for, so they may be out by a few tenths of an eV.", "The 4f electrons of Gd are held in the core, as for a trivalent atom, by pslibrary's PAW files with an added f projector that was set by agreement with VASP.", "Nothing tests how far the two crystals would react in time, or whether this interface could be grown. Other faces, endings or oxygen contents can give very different values."], "caution": "Some of these results are doubtful; see the notes after them.", "substrate": {"formula": "Gd3BiO3", "space_group": "C2/m", "lattice_lengths_A": [13.196, 3.935, 11.794], "face": "(001)", "cells_in_the_ending": 1, "outer_planes_before_relaxing": "Gd, O at 0.3 Å, Bi at 1.2 Å, GdO at 2.5 Å", "on_the_relaxed_bare_face": "each element's outermost atom lies at a depth of 0.0 Å for O, 0.1 Å for Gd and 0.9 Å for Bi", "hse06_gap_eV": 0.62, "r2scan_rvv10_gap_without_spin_orbit_coupling_eV": 0.48, "spin_orbit_coupling_included": true, "bare_ionisation_energy_eV": 2.07, "bare_electron_affinity_eV": 1.45}, "film": {"formula": "CoSi2", "space_group": "Fm-3m", "lattice_lengths_A": [5.308, 5.308, 5.308], "face": "(111)", "cells_in_the_ending": 1, "outer_planes_before_relaxing": "Si, Co at 0.8 Å, Si at 1.5 Å", "on_the_relaxed_bare_face": "each element's outermost atom lies at a depth of 0.0 Å for Si and 0.6 Å for Co", "note": "The lattice lengths are the unstrained crystal's, and the bare levels the strained film's.", "bare_work_function_eV": 5.13}, "fit": "4 cells of CoSi₂(111) on 2 of Gd₃BiO₃(001), with [10-1] along [010], in 51.9 Å² and 132 atoms; the film is strained by +4.8% and +1.5% in the plane and −1.7% along its normal", "values": {"electron_barrier_eV": 1.02, "hole_barrier_eV": -0.4, "work_of_separation_J_per_m2": 1.34, "shortest_distance_across_A": 1.78, "interface_dipole_eV": 2.65}, "standard_errors": {"electron_barrier_eV": 0.4, "hole_barrier_eV": 0.4, "interface_dipole_eV": 0.4}, "definitions": {"electron_barrier_eV": "The substrate's conduction edge less the Fermi level.", "hole_barrier_eV": "The Fermi level less the substrate's valence edge.", "work_of_separation_J_per_m2": "The energy to part the interface into two relaxed slabs, with the film still strained.", "shortest_distance_across_A": "The shortest distance between an atom of the substrate and one of the film.", "interface_dipole_eV": "How far joining raises the film's levels against the substrate's, from where a common vacuum level puts them.", "standard_errors": "Rough allowances for tied endings, a field in a slab, charge in r²SCAN's bands or a semimetal's gap on the k-mesh. They aren't statistical, and leave out the method's own error."}, "search": ["the learned potential PET-MAD, with D3's dispersion, relaxed 32 placings, and has a work of separation of 1.43 J/m² for this one", "Gd₃BiO₃ ends, before relaxing and in one cell of its face, in Gd, O at 0.3 Å, Bi at 1.2 Å, GdO at 2.5 Å", "CoSi₂ ends, before relaxing and in one cell of its face, in Si, Co at 0.8 Å, Si at 1.5 Å", "the potential has no spin, and was given Y in place of Gd"], "other_endings": [], "bonding": "shortest distance across 1.78 Å (Si–O, the film's atom first); contacts within 1.17 times their covalent radii and 0.7 Å of both atoms' shortest: Si–O 1.9 per nm² at 1.78 Å, Co–Gd 7.7 per nm² at 2.90–3.51 Å, Si–Gd 9.6 per nm² at 2.91–3.43 Å, Si–Bi 1.9 per nm² at 3.00 Å", "structure": {"cell_A": [[3.935, 0.0, 0.0], [0.0, 13.196, 0.0], [0.0, 0.0, 56.0]], "symbols": "Gd O Bi Gd O Gd O O Gd O Gd Bi O Gd Gd O Bi Gd O Gd O O Gd O Gd Bi O Gd Gd O Bi Gd O Gd O O Gd O Gd Bi O Gd Gd O Bi Gd O Gd O O Gd O Gd Bi O Gd Gd O Bi Gd O Gd O O Gd O Gd Bi O Gd Gd O Bi Gd O Gd O O Gd O Gd Bi O Gd Si Co Si Si Co Si Si Co Si Si Co Si Si Co Si Si Co Si Si Co Si Si Co Si Si Co Si Si Co Si Si Co Si Si Co Si Si Co Si Si Co Si Si Co Si Si Co Si", "substrate_atoms": 84, "positions_from_the_learned_potential_A": [[0.0, 1.03, 7.32], [1.97, 1.95, 7.3], [0.0, 5.16, 8.06], [1.97, 2.95, 9.27], [0.0, 1.73, 9.48], [1.96, 6.31, 10.54], [1.97, 4.03, 11.31], [3.93, 6.43, 11.64], [3.93, 4.16, 12.47], [3.93, 2.18, 13.48], [1.97, 1.04, 13.58], [1.97, 5.29, 14.77], [1.97, 1.72, 15.7], [0.0, 2.79, 16.02], [1.97, 0.07, 17.26], [3.93, 1.14, 17.58], [1.97, 4.17, 18.51], [0.0, 1.82, 19.7], [1.97, 0.68, 19.8], [0.0, 5.3, 20.81], [0.0, 3.0, 21.69], [1.97, 5.5, 21.94], [1.97, 3.21, 22.82], [1.97, 1.22, 23.84], [0.0, 0.09, 23.94], [0.0, 4.34, 25.13], [0.0, 0.76, 26.05], [1.97, 1.84, 26.37], [1.97, 5.71, 27.62], [1.97, 0.19, 27.94], [3.93, 3.21, 28.86], [1.97, 0.86, 30.06], [1.97, 6.33, 30.15], [1.97, 4.35, 31.17], [1.97, 2.04, 32.0], [0.0, 4.42, 32.26], [0.0, 2.18, 33.16], [3.93, 0.17, 34.19], [0.0, 5.62, 34.24], [1.96, 3.33, 35.58], [0.0, 6.68, 36.05], [3.93, 0.85, 36.61], [1.97, 7.63, 7.32], [0.0, 8.55, 7.3], [1.97, 11.76, 8.06], [0.0, 9.55, 9.27], [1.97, 8.33, 9.48], [3.93, 12.91, 10.54], [3.93, 10.63, 11.31], [1.97, 13.03, 11.64], [1.97, 10.76, 12.47], [1.97, 8.77, 13.48], [0.0, 7.64, 13.58], [0.0, 11.89, 14.77], [0.0, 8.31, 15.7], [1.97, 9.39, 16.02], [3.93, 6.67, 17.26], [1.97, 7.74, 17.58], [3.93, 10.76, 18.51], [1.97, 8.41, 19.7], [0.0, 7.28, 19.8], [1.97, 11.9, 20.81], [1.97, 9.6, 21.69], [3.93, 12.1, 21.94], [3.93, 9.8, 22.82], [3.93, 7.82, 23.84], [1.97, 6.69, 23.94], [1.97, 10.94, 25.13], [1.97, 7.36, 26.05], [0.0, 8.43, 26.37], [3.93, 12.31, 27.62], [3.93, 6.79, 27.94], [1.97, 9.81, 28.86], [0.0, 7.46, 30.06], [0.0, 12.93, 30.15], [0.0, 10.94, 31.17], [0.0, 8.71, 31.97], [1.97, 11.11, 32.34], [1.97, 8.79, 33.06], [1.97, 6.74, 33.86], [1.96, 12.23, 34.36], [0.0, 9.99, 35.47], [1.96, 12.89, 36.52], [1.97, 7.55, 36.34], [1.98, 3.98, 48.7], [1.98, 1.77, 48.12], [0.01, 2.86, 47.42], [1.98, 1.79, 45.83], [0.01, 2.88, 45.11], [1.98, 3.96, 44.41], [0.01, 2.84, 42.84], [1.97, 3.93, 42.15], [1.98, 1.73, 41.37], [1.97, 3.91, 39.9], [1.97, 1.76, 39.04], [0.01, 2.96, 38.58], [0.01, 7.28, 48.7], [0.01, 5.07, 48.12], [1.98, 6.16, 47.42], [0.01, 5.09, 45.83], [1.98, 6.18, 45.11], [0.01, 7.26, 44.41], [1.98, 6.18, 42.84], [0.01, 7.27, 42.14], [0.01, 5.03, 41.52], [0.0, 7.35, 39.87], [0.0, 5.08, 39.31], [1.97, 6.11, 38.83], [1.98, 10.58, 48.7], [1.98, 8.37, 48.12], [0.01, 9.46, 47.42], [1.98, 8.39, 45.83], [0.01, 9.48, 45.11], [1.98, 10.55, 44.41], [0.01, 9.5, 42.81], [1.97, 10.55, 42.08], [1.97, 8.35, 41.41], [1.97, 10.59, 39.76], [1.97, 8.37, 39.08], [0.0, 9.48, 38.39], [0.01, 0.68, 48.7], [0.01, 11.67, 48.12], [1.98, 12.75, 47.42], [0.01, 11.69, 45.83], [1.98, 12.77, 45.11], [0.01, 0.66, 44.41], [1.98, 12.76, 42.8], [0.01, 0.65, 42.07], [0.01, 11.63, 41.35], [0.01, 0.7, 39.8], [3.93, 11.7, 39.07], [1.97, 12.68, 38.35]], "relaxed_positions_A": [[0.0, 1.03, 7.32], [1.97, 1.95, 7.3], [0.0, 5.16, 8.06], [1.97, 2.95, 9.27], [0.0, 1.73, 9.48], [1.96, 6.31, 10.54], [1.97, 4.03, 11.31], [3.93, 6.43, 11.64], [3.93, 4.16, 12.47], [3.93, 2.18, 13.48], [1.97, 1.04, 13.58], [1.97, 5.29, 14.77], [1.97, 1.72, 15.7], [0.0, 2.79, 16.02], [1.97, 0.07, 17.26], [3.93, 1.14, 17.58], [1.97, 4.17, 18.51], [0.0, 1.82, 19.7], [1.97, 0.68, 19.8], [0.0, 5.3, 20.81], [0.0, 3.0, 21.69], [1.97, 5.5, 21.94], [1.97, 3.21, 22.82], [1.97, 1.22, 23.84], [0.0, 0.09, 23.94], [0.0, 4.34, 25.13], [0.0, 0.76, 26.05], [1.97, 1.84, 26.37], [1.97, 5.71, 27.62], [1.97, 0.19, 27.94], [3.93, 3.21, 28.86], [1.97, 0.86, 30.06], [1.97, 6.33, 30.15], [1.97, 4.35, 31.17], [1.97, 2.02, 32.03], [0.0, 4.43, 32.28], [0.0, 2.19, 33.16], [3.94, 0.21, 34.26], [0.0, 5.6, 34.31], [1.97, 3.32, 35.58], [0.0, 6.65, 36.17], [3.94, 0.93, 36.62], [1.97, 7.63, 7.32], [0.0, 8.55, 7.3], [1.97, 11.76, 8.06], [0.0, 9.55, 9.27], [1.97, 8.33, 9.48], [3.93, 12.91, 10.54], [3.93, 10.63, 11.31], [1.97, 13.03, 11.64], [1.97, 10.76, 12.47], [1.97, 8.77, 13.48], [0.0, 7.64, 13.58], [0.0, 11.89, 14.77], [0.0, 8.31, 15.7], [1.97, 9.39, 16.02], [3.93, 6.67, 17.26], [1.97, 7.74, 17.58], [3.93, 10.76, 18.51], [1.97, 8.41, 19.7], [0.0, 7.28, 19.8], [1.97, 11.9, 20.81], [1.97, 9.6, 21.69], [3.93, 12.1, 21.94], [3.93, 9.8, 22.82], [3.93, 7.82, 23.84], [1.97, 6.69, 23.94], [1.97, 10.94, 25.13], [1.97, 7.36, 26.05], [0.0, 8.43, 26.37], [3.93, 12.31, 27.62], [3.93, 6.79, 27.94], [1.97, 9.81, 28.86], [0.0, 7.46, 30.06], [0.0, 12.93, 30.15], [0.0, 10.94, 31.17], [0.0, 8.7, 31.98], [1.97, 11.15, 32.36], [1.97, 8.79, 33.09], [1.97, 6.75, 33.94], [1.97, 12.26, 34.38], [0.0, 9.99, 35.45], [1.97, 12.9, 36.63], [1.97, 7.6, 36.36], [1.97, 3.95, 48.76], [1.97, 1.74, 48.18], [0.0, 2.83, 47.48], [1.97, 1.76, 45.89], [0.0, 2.85, 45.17], [1.97, 3.92, 44.47], [0.01, 2.84, 42.88], [1.97, 3.93, 42.22], [1.97, 1.74, 41.44], [1.97, 3.95, 39.96], [1.97, 1.79, 39.12], [0.01, 2.99, 38.66], [-0.0, 7.25, 48.76], [-0.0, 5.04, 48.18], [1.97, 6.12, 47.48], [0.0, 5.06, 45.89], [1.97, 6.14, 45.17], [0.0, 7.22, 44.47], [1.97, 6.18, 42.87], [0.0, 7.27, 42.2], [0.0, 5.03, 41.59], [0.0, 7.4, 39.91], [0.01, 5.13, 39.37], [1.97, 6.15, 38.9], [1.97, 10.55, 48.76], [1.97, 8.34, 48.18], [0.0, 9.42, 47.48], [1.97, 8.36, 45.89], [0.0, 9.44, 45.17], [1.97, 10.52, 44.47], [0.01, 9.5, 42.85], [1.97, 10.56, 42.14], [1.97, 8.36, 41.46], [1.97, 10.62, 39.81], [1.97, 8.42, 39.15], [0.0, 9.52, 38.41], [-0.0, 0.65, 48.76], [-0.0, 11.64, 48.18], [1.97, 12.72, 47.48], [0.0, 11.66, 45.89], [1.97, 12.74, 45.17], [0.0, 0.63, 44.47], [1.97, 12.76, 42.85], [0.01, 0.65, 42.13], [0.0, 11.65, 41.43], [0.01, 0.7, 39.83], [3.94, 11.71, 39.16], [1.97, 12.7, 38.39]], "largest_force_eV_per_A": 0.066}, "notes_on_the_results": {"warnings": ["The Fermi level has reached r²SCAN's own valence band, whose carriers hold it back, so the barriers are less sure. The edges are read just behind the relaxed atoms.", "A negative barrier's size isn't reliable, since the edges were corrected after the charge had settled, and the k-mesh misses the band's extremum. It means that there is little or no barrier, and that the other is about the gap."]}, "run_times": ["structure search with the learned potential PET-MAD and D3 (132 atoms): 231 s on 16 vCPUs (AMD EPYC).", "r²SCAN+rVV10 potentials and edges of a bulk crystal in our DFT code (14 atoms): 13 s on 16 vCPUs (Intel Xeon).", "HSE06 band edges of a bulk crystal in our DFT code (14 atoms): 165 s on 16 vCPUs (Intel Xeon).", "r²SCAN+rVV10 relaxation of a slab in our DFT code, 2 runs (84 to 132 atoms): 461 to 4,739 s each on 16 vCPUs (AMD EPYC).", "r²SCAN+rVV10 single point of a slab in our DFT code (132 atoms): 1,642 s on 60 vCPUs (AMD EPYC).", "r²SCAN+rVV10 single point of a slab in our DFT code (84 atoms): 408 s on 16 vCPUs (AMD EPYC).", "r²SCAN+rVV10 relaxation of a slab in our DFT code (48 atoms): 92 s on 16 vCPUs (AMD EPYC).", "r²SCAN+rVV10 single point of a slab in our DFT code (48 atoms): 68 s on 16 vCPUs (Intel Xeon)."]}